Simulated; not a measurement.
{"formula": "Th2CuAuAl6", "space_group": "P4mm", "property": "Bader charges", "method": {"name": "r²SCAN, with Bader's analysis of the density", "program": "our DFT code", "known_error": "In our tests on over 100 crystals, our DFT code's and VASP's mean charges of an element differed by 0.01 e in the median, and by about 0.3 e at most, in perchlorates, where our DFT code's match a calculation with all the electrons."}, "notes": ["Sites are numbered by element in the order of the structure's list, and are given only where an element's atoms differ by 0.05 e or more.", "A Bader charge is not an oxidation state: in a salt it's usually smaller, and in an alloy it also counts how the atoms share the space.", "Our own script averages the atoms' charges, and gives any maximum of the density on a bond between two like atoms of a non-metal or metalloid to those atoms.", "Electrons between the atoms, as in an electride, count as an atom's unless the density has a maximum there.", "The values leave out spin–orbit coupling."], "values": {"mean_charges_e": {"Th": 1.58, "Cu": -2.31, "Au": -3.24, "Al": 0.4}, "charges_of_unlike_sites_e": {"Th1": 1.64, "Th2": 1.52, "Al1": -0.29, "Al2": -0.23, "Al3": 0.58, "Al4": 0.88}, "mean_basin_volumes_Å3": {"Th": 24.1, "Cu": 24.3, "Au": 33.5, "Al": 14.8}}, "structure": {"cell": {"a": 4.277, "c": 10.658}, "sites": [["Th", "1a", 0, 0, 0], ["Th", "1b", 0.5, 0.5, 0.4877], ["Cu", "1a", 0, 0, 0.3628], ["Au", "1b", 0.5, 0.5, 0.8674], ["Al", "1a", 0, 0, 0.585], ["Al", "1b", 0.5, 0.5, 0.0999], ["Al", "2c", 0.5, 0, 0.2476], ["Al", "2c", 0.5, 0, 0.7364]], "relaxed_in": "r²SCAN", "starting_structure": "a guess, made by putting other elements into another crystal's structure, and relaxing or resizing it with learned potentials"}, "ground_state": {"method": "r²SCAN", "program": "our DFT code", "energy_above_hull_meV_per_atom": 2, "magnetic_order": "none"}, "run_times": {"this_property": ["Our DFT code, r²SCAN single point with Bader charges (10 atoms, 432 k-points): 66 s on 4 vCPUs (Intel Xeon)."]}}